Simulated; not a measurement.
{"subject": "Segregation of O to the Σ9 (114)[1-10] symmetric tilt boundary of Cu (fcc)", "series": ["Guests at the Σ9 (114)[1-10] symmetric tilt boundary of Cu (fcc), in which the guest changes", "O at the grain boundaries of Cu (fcc), in which the boundary changes", "O at the Σ9 (114)[1-10] symmetric tilt boundary of fcc metals, in which the host changes"], "method": "Plane-wave PAW r²SCAN, at a cutoff of 540 eV, with no spin–orbit coupling, zero-point energy or entropy. The periodic cell has 216 sites and one guest for every 1.08 nm² of the boundary, 10.1 Å from its images. Its size is fixed, and its second boundary, whose atoms are held, is 11.5 Å away. The learned potential PET-MAD proposed forms at the boundary from 66 starts. r²SCAN relaxed 7 of those forms, mostly the likeliest to be lowest. The perfect crystal, in a cell of 108 sites, was searched likewise. The starts had the guest both on sites and in holes, and an atom that it replaces goes to the perfect crystal. A guest beside a vacancy wasn't tried, and a large one may lie lower there. Relaxations ran to 0.015 eV/Å, looser than the program's default, on 4 k-points with a Gaussian smearing of 0.25 eV. Each energy is a single point on 24 k-points, at a smearing of 0.15 eV, with a search for lower electronic states, extrapolated to no smearing. In those the program solves a few k-points and interpolates to the rest, which isn't its default, and the search's trials take a coarser mesh. The other cells' meshes are about as dense. The other methods are such single points on r²SCAN's lowest structures, scaled to their own volume of Cu: PBEsol (510 eV, lengths × 0.9964) and RPBE (510 eV, lengths × 1.0269). Neighbours are an element's atoms up to 1.25 times as far as its nearest. A segregation energy is a form's energy less that of the guest's lowest form in the perfect crystal, so a negative one means that the boundary binds it. Whether the guest would dissolve or precipitate isn't tested.", "known_errors": "In our tests on 14 cases in metals, twice the area moved the lowest segregation energy by 0.04 eV on average (6% of the mean size, and at most 0.20 eV), and the change in the work of separation by 0.05 eV on average (5% of the mean size, and at most 0.39 eV). Harder searches on other potentials found a form over 0.05 eV lower, in the bulk or at the boundary, in none of 40 random cases, and on the faces in 1 of 40.", "lab_check": "This sort missed its lab check, of segregation energies in metals. Differences between guests' enthalpies in one metal were off by 0.43 eV, or 139% of their measured size. The median of three of our higher-energy boundaries stood for a polycrystal. Ours is the lowest site's energy at 0 K, while a measurement is made hot, and averages over many sites.", "clean_boundary": {"method": "r²SCAN", "crystal": "fcc", "sigma": 9, "disorientation_deg": 38.94, "energy_J_m2": 0.664, "excess_volume_A": 0.12, "work_of_separation_J_m2": 3.12, "roomiest_hole_radius_A": 1.9, "roomiest_hole_radius_in_the_bulk_A": 1.79, "repeat_in_coincidence_cells": 1, "found_by": "A search of 12,279 trials on interatomic potentials, ranked by the learned PET-MAD, varied the grains' slide, the boundary's number of atoms and its repeat, at the crystal's composition. r²SCAN relaxed the lowest candidates, and this is the lowest of those that ended soundly, or the simplest that ties with it."}, "in_the_perfect_crystal": [{"form": "interstitial", "r²SCAN": {"nearest_site_of_the_clean_cell_A": 1.79, "guest_to_neighbours_A": {"Cu": [1.96, 1.96, 1.96, 1.96, 1.97, 1.97]}, "guest_Voronoi_volume_A3": 7.6, "largest_move_of_the_host_A": 0.18, "guest_Bader_charge_e": -1.17}}, {"form": "in place of Cu", "r²SCAN": {"site_without_the_guest": {"neighbours": "12 Cu at a mean 2.53 Å", "Voronoi_volume_A3": 11.4}, "guest_off_that_site_A": 0.98, "guest_to_neighbours_A": {"Cu": [2.0, 2.0, 2.0, 2.01]}, "guest_Voronoi_volume_A3": 10.8, "largest_move_of_the_host_A": 0.07, "guest_Bader_charge_e": -1.06, "above_the_lowest_eV": 0.28}}], "at_the_boundary": [{"form": "interstitial, 0.8 Å from the plane", "such_places_per_nm2": 7.37, "r²SCAN": {"nearest_site_of_the_clean_cell_A": 1.68, "guest_to_neighbours_A": {"Cu": [1.99, 1.99, 2.0, 2.01, 2.05, 2.05]}, "guest_Voronoi_volume_A3": 8.4, "largest_move_of_the_host_A": 0.33, "guest_Bader_charge_e": -1.14, "segregation_energy_eV": -0.69}}, {"form": "interstitial, 2.5 Å from the plane", "such_places_per_nm2": 7.37, "r²SCAN": {"nearest_site_of_the_clean_cell_A": 1.72, "guest_to_neighbours_A": {"Cu": [1.98, 1.98, 2.01, 2.02, 2.03, 2.04]}, "guest_Voronoi_volume_A3": 8.2, "largest_move_of_the_host_A": 0.27, "guest_Bader_charge_e": -1.16, "segregation_energy_eV": -0.63}}, {"form": "interstitial, 1.9 Å from the plane", "such_places_per_nm2": 7.37, "r²SCAN": {"nearest_site_of_the_clean_cell_A": 1.73, "guest_to_neighbours_A": {"Cu": [1.98, 1.98, 1.99, 2.02, 2.02, 2.03]}, "guest_Voronoi_volume_A3": 8.1, "largest_move_of_the_host_A": 0.26, "guest_Bader_charge_e": -1.16, "segregation_energy_eV": -0.62}}, {"form": "interstitial, 1.4 Å from the plane", "such_places_per_nm2": 7.37, "r²SCAN": {"nearest_site_of_the_clean_cell_A": 1.49, "guest_to_neighbours_A": {"Cu": [1.88, 1.9, 1.91, 2.03, 2.05]}, "guest_Voronoi_volume_A3": 9.1, "largest_move_of_the_host_A": 0.43, "guest_Bader_charge_e": -1.12, "segregation_energy_eV": -0.4}}, {"form": "interstitial, 0.8 Å from the plane", "such_places_per_nm2": 7.37, "r²SCAN": {"nearest_site_of_the_clean_cell_A": 1.43, "guest_to_neighbours_A": {"Cu": [1.88, 1.92, 1.92, 1.99, 2.04]}, "guest_Voronoi_volume_A3": 9.1, "largest_move_of_the_host_A": 0.47, "guest_Bader_charge_e": -1.12, "segregation_energy_eV": -0.37}}, {"form": "interstitial, 2.8 Å from the plane", "such_places_per_nm2": 7.37, "r²SCAN": {"nearest_site_of_the_clean_cell_A": 1.51, "guest_to_neighbours_A": {"Cu": [1.88, 1.89, 1.89, 1.9]}, "guest_Voronoi_volume_A3": 9.6, "largest_move_of_the_host_A": 0.39, "guest_Bader_charge_e": -1.09, "segregation_energy_eV": -0.34}}], "lowest_form": {"segregation_energy_eV": {"r²SCAN": -0.69, "PBEsol": -0.71, "RPBE": -0.57}, "agreement": "The methods agree on the sign. In r²SCAN, PBEsol and RPBE the boundary binds the guest. They span 0.14 eV, or 20% of the largest."}, "cohesion": {"method": "The cell is parted at the weakest cut that was found for the clean boundary (others may be as weak) by 13 Å of vacuum, with a dipole correction, and relaxed. The change in the work of separation is the guest's energy on the faces less that in its lowest form at the boundary (Rice and Wang's measure), so a positive one strengthens it and a negative one embrittles it. This is ideal brittle parting, with no plasticity, and it matters only as far as the guest gathers there. r²SCAN relaxed 4 of the potential's forms on the faces.", "lab_check": "This sort passed its lab check, of the sign of a guest's effect on cohesion in metals. Most of those measurements are loose, and the size of the change is unchecked.", "with_the_guest_in_its_lowest_form_on_or_just_under_either_face": {"form": "added, 1.0 Å beyond the outermost plane of a face", "r²SCAN": {"guest_to_neighbours_A": {"Cu": [1.86, 1.86, 1.89]}, "largest_move_of_the_host_A": 0.15, "guest_Bader_charge_e": -1.03, "change_in_work_function_eV": 0.29, "segregation_energy_eV": -2.13}, "change_in_work_of_separation_eV_per_guest": {"r²SCAN": -1.44, "PBEsol": -1.56, "RPBE": -1.47}, "at_this_coverage": {"r²SCAN": {"J_m2": -0.21, "percent_of_the_clean_work": -6.8}}, "agreement": "The methods agree on the sign. In r²SCAN, PBEsol and RPBE it lowers the work of separation of the boundary. They span 0.12 eV, or 8% of the largest."}, "with_the_guest_left_where_that_cut_finds_it": {"form": "added, 0.8 Å beyond the outermost plane of a face", "r²SCAN": {"guest_to_neighbours_A": {"Cu": [1.87, 1.88, 1.88]}, "largest_move_of_the_host_A": 0.18, "guest_Bader_charge_e": -1.03, "change_in_work_function_eV": 0.23, "segregation_energy_eV": -2.01}, "change_in_work_of_separation_eV_per_guest": {"r²SCAN": -1.32, "PBEsol": -1.44, "RPBE": -1.35}, "at_this_coverage": {"r²SCAN": {"J_m2": -0.19, "percent_of_the_clean_work": -6.2}}, "agreement": "The methods agree on the sign. In r²SCAN, PBEsol and RPBE it lowers the work of this parting, which isn't the easiest. They span 0.12 eV, or 8% of the largest."}}, "structure": {"about": "The lowest form at the boundary, relaxed in r²SCAN, in Å, from the guest outwards. The boundary is normal to z.", "cell": [[10.113, 0.0, 0.0], [5.057, 10.727, 0.0], [0.0, 0.0, 22.992]], "atoms": "O 0.00 0.00 0.00; Cu 1.38 0.31 -1.40; Cu -1.39 0.31 -1.39; Cu 0.00 1.77 0.94; Cu 0.00 -2.01 -0.13; Cu 1.33 -0.51 1.48; Cu -1.33 -0.51 1.47; Cu 2.54 1.59 0.83; Cu -2.55 1.59 0.83; Cu 2.55 -1.88 -0.17; Cu -2.56 -1.88 -0.17; Cu 1.27 2.87 -0.83; Cu -1.28 2.87 -0.83; Cu 1.26 -2.11 -2.34; Cu -1.27 -2.11 -2.34; Cu 0.00 -2.50 2.42; Cu 0.00 2.02 -2.84; Cu 0.00 -0.30 -3.54; Cu -1.28 1.40 3.01; Cu 1.28 1.40 3.02; Cu 3.82 0.26 -1.18; Cu -3.83 0.26 -1.19; Cu 3.80 -0.49 1.40; Cu -3.81 -0.49 1.40; Cu 1.27 -0.91 3.86; Cu -1.27 -0.91 3.86; Cu 1.26 -3.95 0.89; Cu -1.27 -3.95 0.89; Cu 0.00 -4.05 -1.33; Cu 2.53 -2.48 2.39; Cu -2.54 -2.48 2.39; Cu 1.28 3.63 1.91; Cu -1.29 3.63 1.91; Cu 2.54 2.02 -2.83; Cu -2.55 2.02 -2.82; Cu 2.54 -0.30 -3.53; Cu -2.54 -0.30 -3.53; Cu -0.01 4.77 0.19; Cu 3.79 2.84 -0.82; Cu 3.79 -2.09 -2.33; Cu -3.79 -2.09 -2.33; Cu 2.52 -4.02 -1.32; Cu -2.53 -4.02 -1.32; Cu 0.00 4.44 -2.24; Cu 3.80 1.39 2.98; Cu -3.80 1.39 2.98; Cu 0.00 0.86 5.06; Cu 0.00 -2.66 -4.44; Cu 0.00 3.29 4.01; Cu 1.26 1.43 -4.97; Cu -1.27 1.43 -4.97; Cu 5.05 1.55 0.80; Cu -5.06 -1.86 -0.18; Cu 2.53 4.78 0.19; Cu -2.54 4.78 0.19; Cu 3.80 -0.91 3.83; Cu -3.80 -0.91 3.83; Cu -3.80 -3.95 0.88; Cu 3.79 3.59 1.88; Cu 2.53 4.44 -2.24; Cu -2.54 4.44 -2.24; Cu 1.26 -3.34 4.41; Cu -1.27 -3.34 4.41; Cu 2.54 0.86 5.07; Cu -2.54 0.86 5.07; Cu 2.53 -2.66 -4.44; Cu -2.53 -2.66 -4.44; Cu 2.54 3.30 4.02; Cu -2.54 3.30 4.02; Cu 1.26 -4.51 -3.42; Cu -1.26 -4.51 -3.42; Cu 1.26 3.75 -4.26; Cu -1.27 3.75 -4.26; Cu 0.00 -5.08 2.88; Cu 1.26 -0.89 -5.66; Cu -1.27 -0.89 -5.66; Cu 0.00 -1.61 5.87; Cu -5.06 -2.48 2.38; Cu 5.05 2.00 -2.81; Cu -5.06 -0.30 -3.51; Cu 2.52 -5.07 2.88; Cu -2.53 -5.07 2.88; Cu 3.79 1.43 -4.97; Cu -3.80 1.43 -4.97; Cu 2.53 -1.61 5.87; Cu -2.54 -1.61 5.87; Cu -5.06 -4.02 -1.31; Cu -3.80 -3.33 4.40; Cu 1.26 2.71 6.08; Cu -1.27 2.71 6.08; Cu -3.79 -4.51 -3.41; Cu 3.79 3.74 -4.27; Cu 3.79 -0.89 -5.65; Cu -3.80 -0.89 -5.65; Cu 5.05 4.78 0.19; Cu 6.32 2.84 -0.82; Cu 5.05 4.42 -2.25; Cu -0.01 3.15 -6.39; Cu -0.01 0.85 -7.12; Cu 1.26 0.16 7.08; Cu -1.27 0.16 7.08; Cu 5.05 0.86 5.05; Cu -5.06 -2.66 -4.43; Cu 5.05 3.29 4.01; Cu 1.26 5.10 5.14; Cu -1.27 5.10 5.14; Cu 1.26 -3.35 -6.47; Cu -1.27 -3.35 -6.47; Cu 6.31 3.59 1.88; Cu -6.32 -3.94 0.88; Cu 0.00 -5.20 -5.44; Cu 2.52 3.15 -6.40; Cu -2.53 3.15 -6.40; Cu 2.52 0.85 -7.12; Cu -2.54 0.85 -7.12; Cu 0.00 -3.92 6.58; Cu 3.79 2.71 6.09; Cu -5.06 -5.06 2.88; Cu -0.01 -1.58 -7.67; Cu -5.06 -1.61 5.86; Cu 2.52 -5.20 -5.44; Cu -2.53 -5.20 -5.44; Cu 3.79 0.16 7.08; Cu -3.80 0.16 7.08; Cu 2.52 -3.92 6.58; Cu -2.53 -3.92 6.57; Cu 3.79 5.10 5.15; Cu -3.80 -3.35 -6.46; Cu 2.52 -1.58 -7.67; Cu -2.54 -1.59 -7.67; Cu -0.01 2.01 8.09; Cu -6.33 -3.33 4.40; Cu 1.26 -2.21 8.01; Cu -1.27 -2.21 8.01; Cu -6.32 -4.51 -3.41; Cu 6.32 3.74 -4.27; Cu -0.01 4.49 7.28; Cu 2.52 2.01 8.10; Cu -2.53 2.01 8.10; Cu 5.05 3.15 -6.40; Cu 5.05 0.85 -7.12; Cu 2.52 4.49 7.28; Cu -2.53 4.49 7.28; Cu -5.06 -5.20 -5.44; Cu 1.26 4.95 -7.53; Cu -1.27 4.95 -7.53; Cu 3.79 -2.21 8.01; Cu -3.80 -2.21 8.01; Cu 1.26 2.60 -8.68; Cu -1.27 2.60 -8.68; Cu 0.00 -0.42 9.16; Cu -5.06 -3.92 6.57; Cu 6.31 2.71 6.09; Cu 1.26 -0.02 -9.10; Cu -1.27 -0.02 -9.10; Cu -5.06 -1.58 -7.66; Cu -0.01 -3.87 -8.54; Cu 2.52 -0.42 9.16; Cu -2.53 -0.42 9.16; Cu 6.31 5.10 5.15; Cu -6.32 -3.35 -6.46; Cu 2.52 -3.87 -8.54; Cu -2.53 -3.87 -8.54; Cu 5.05 2.01 8.10; Cu 3.79 4.95 -7.53; Cu 3.79 2.60 -8.68; Cu -3.80 2.60 -8.68; Cu 3.79 -0.02 -9.10; Cu -3.80 -0.02 -9.10; Cu 1.26 -4.50 8.74; Cu -1.27 -4.50 8.74; Cu 5.05 4.50 7.28; Cu 1.26 3.78 9.29; Cu -1.27 3.78 9.29; Cu 0.00 -1.98 -10.08; Cu 1.26 1.49 10.17; Cu -1.27 1.49 10.17; Cu -5.06 -0.42 9.16; Cu -3.80 -4.51 8.74; Cu 2.53 -1.98 -10.08; Cu -2.53 -1.98 -10.08; Cu -5.06 -3.87 -8.54; Cu 0.00 -2.77 10.30; Cu 3.78 3.78 9.29; Cu 0.00 1.37 -10.65; Cu 0.00 4.69 -9.67; Cu 3.78 1.49 10.17; Cu -3.80 1.49 10.17; Cu -2.53 -2.77 10.30; Cu 2.53 -2.77 10.30; Cu 6.32 4.95 -7.53; Cu 2.53 1.37 -10.65; Cu -2.53 1.37 -10.65; Cu 2.53 4.69 -9.67; Cu -2.53 4.69 -9.67; Cu 1.26 -0.67 11.29; Cu -1.27 -0.67 11.29; Cu -5.06 -1.98 -10.08; Cu 1.26 -3.99 -10.72; Cu -1.27 -3.99 -10.72; Cu -6.33 -4.51 8.74; Cu -5.06 -2.77 10.30; Cu 6.32 3.78 9.29; Cu 1.26 3.39 -11.29; Cu -1.27 3.39 -11.29; Cu 5.05 1.37 -10.65; Cu 5.05 4.69 -9.67; Cu 3.79 -0.67 11.29; Cu -3.80 -0.67 11.29; Cu 0.00 5.35 10.72; Cu -3.80 -3.99 -10.72; Cu 2.53 5.35 10.72; Cu -2.53 5.35 10.72; Cu 3.79 3.39 -11.29; Cu 5.05 5.35 10.72; Cu -6.32 -3.99 -10.72; Cu 6.32 3.39 -11.29"}, "run_times": ["relaxations with the learned potential PET-MAD, which propose the guest's sites, 4 runs (108 to 216 atoms): 90 to 389 s each on 16 vCPUs (AMD EPYC).", "r²SCAN relaxation, 4 runs (108 to 109 atoms): 102 to 119 s each on 8 vCPUs (AMD EPYC).", "r²SCAN single point, with a search for lower electronic states, in the DFT code, 5 runs (108 to 217 atoms): 39 to 70 s each on one H200.", "PBEsol stresses of the perfect crystal, for its lattice, in the DFT code (1 atoms): 4 s on 16 vCPUs (AMD EPYC).", "PBEsol single point, with a search for lower electronic states, in the DFT code, 2 runs (108 to 109 atoms): 24 to 27 s each on one H200.", "RPBE stresses of the perfect crystal, for its lattice, in the DFT code (1 atoms): 5 s on 16 vCPUs (AMD EPYC).", "RPBE single point, with a search for lower electronic states, in the DFT code, 2 runs (108 to 109 atoms): 30 s each on one H200.", "r²SCAN relaxation, 10 runs (216 to 217 atoms): 218 to 844 s each on 16 vCPUs (AMD EPYC, Intel Xeon).", "r²SCAN single point, with a search for lower electronic states, in the DFT code (216 atoms): 950 s on 32 vCPUs (AMD EPYC).", "r²SCAN single point, with a search for lower electronic states, in the DFT code, 8 runs (216 to 217 atoms): 72 to 108 s each on one H100.", "PBEsol single point, with a search for lower electronic states, in the DFT code, 2 runs (216 to 217 atoms): 46 s each on one H100.", "RPBE single point, with a search for lower electronic states, in the DFT code, 2 runs (216 to 217 atoms): 46 s each on one H100.", "r²SCAN relaxation (216 atoms): 19 s on one H100.", "r²SCAN relaxation, 5 runs (216 to 217 atoms): 239 to 691 s each on 32 vCPUs (AMD EPYC, AMD EPYC 9755, Intel Xeon).", "PBEsol single point, with a search for lower electronic states, in the DFT code, 3 runs (216 to 217 atoms): 1,018 to 2,681 s each on 32 vCPUs (Intel Xeon).", "RPBE single point, with a search for lower electronic states, in the DFT code, 3 runs (216 to 217 atoms): 812 to 1,904 s each on 32 vCPUs (AMD EPYC, Intel Xeon)."]}